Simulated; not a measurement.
{"formula": "InNb3S6", "space_group": "P6_3/mcm", "property": "plasma frequency and Fermi velocity", "method": {"name": "r²SCAN", "program": "The DFT code and BoltzTraP2 26.3.1", "known_error": "In our tests on 28 metals, its plasma frequencies missed the measured ones by 13% in the median and were mostly too high, most of all in the magnets Fe and FeSn, at 1.7 and 2.6 times the measured."}, "notes": ["BoltzTraP2 interpolated the bands from 5082 irreducible k-points. The sums over the Fermi surface are at 300 K, without spin–orbit coupling. The plasma frequency is Drude's, unscreened. All electrons are taken to have one mean free path λ, which isn't calculated. Correlations that make electrons heavier are left out."], "values": {"plasma_frequency_eV": 2.23, "rms_fermi_velocity_1e5_m_per_s": 3.25, "resistivity_times_mean_free_path_1e-16_ohm_m2": 33.7, "lowest_plasma_frequency_eV": 2.19, "highest_plasma_frequency_eV": 2.32, "resistivity_times_mean_free_path_along_best_axis_1e-16_ohm_m2": 31.0, "resistivity_times_mean_free_path_along_worst_axis_1e-16_ohm_m2": 35.2}, "structure": {"cell": {"a": 5.824, "c": 13.608}, "sites": [["In", "2b", 0, 0, 0], ["Nb", "2a", 0, 0, 0.25], ["Nb", "4c", "1/3", "2/3", 0.25], ["S", "12k", 0.3343, 0, 0.1354]], "relaxed_in": "r²SCAN", "starting_structure": "a guess, made by putting other elements into another crystal's structure, and relaxing or resizing it with learned potentials"}, "ground_state": {"method": "r²SCAN", "program": "dft", "energy_above_hull_meV_per_atom": 10, "magnetic_order": "none"}, "notes_on_the_results": {"notes": ["The plasma frequency is 2.19 eV in the ab plane and 2.32 along c, with a root mean square of 2.23. On their own k-mesh, these sums have 0.36 states per eV and atom at the Fermi level.", "The resistivity times λ is 35.2 × 10⁻¹⁶ Ω m² in the ab plane and 31.0 along c, with a harmonic mean of 33.7."]}, "run_times": {"this_property": ["r²SCAN single point with band energies, 18 runs (20 atoms, 147 k-points): from 10 s (bands at 30 k-points) to 1.9 min (bands at 1,017 k-points) on 16 vCPUs, summing to 13 min.", "BoltzTraP2, band interpolation and Boltzmann transport, 6 runs (20 atoms, 8 bands): from 3 s (30 irreducible k-points) to 39 s (1,840 irreducible k-points) on 4 vCPUs (AMD EPYC), summing to 61 s.", "BoltzTraP2, band interpolation and Boltzmann transport (20 atoms, 8 bands, 5,082 irreducible k-points): 2.9 min on 32 vCPUs (AMD EPYC).", "Together these used 5.2 vCPU-hours."]}}